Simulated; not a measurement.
{"property": "how strain changes a point defect's energies", "host": "silicon", "formula": "Si", "defect": "Sn on a site of Si", "symbol": "Sn_Si", "method": "Plane-wave PAW DFT, in a supercell of 256 sites with one k-point away from Γ, Gaussian smearing of 0.01 eV and no symmetry, at 0 K and without vibrations, dispersion or spin–orbit coupling. Each charge starts from its own lowest site, structure and spin, which a search of many sites, rebonded shapes and random moves had found in r²SCAN and HSE06, without strain and with an older build. HSE06 relaxed the atoms to 0.005 eV/Å without strain, and to 0.01 at each strain of the series. DD-r²SCAN and r²SCAN each moved the atoms again, without strain. Each method has its own lattice and elastic constants, and its cutoff's middle is 390 eV in HSE06, 450 eV in DD-r²SCAN and 450 eV in r²SCAN. DD-r²SCAN is a dielectric-dependent global hybrid on r²SCAN, whose 8.5% of exact exchange is the inverse of r²SCAN's optical permittivity. G₀W₀ gives only the slope of the host's gap, on r²SCAN's orbitals and lattice and among 6×6×6 k-points, and warned that its gap or screening isn't converged. Each relaxed cell was searched for lower electronic states. A strained one starts from the unstrained structure and magnetic order, so another form may come lower under strain. Dipoles come from the stress less the perfect supercell's, averaged over the defect's own symmetry.", "known_error": "Against measurements, and as a share of their mean size, HSE06 missed the volumes of 12 dopants in Si, Ge, GaAs and diamond by 20% on average, the pressure shifts of 16 levels in Si, Ge, GaAs and InP by 19%, and the traceless dipoles of 6 defects in Si and diamond by 26%, with every clear sign right. Most of those levels' shifts are largely the band's own. No other host was checked, and so no oxide or nitride.", "definitions": "Strain and stress are positive in tension. The conventional cell's a lies along x and its b in the plane of x and y, and tensors are listed as xx, yy, zz, yz, xz and xy. The elastic dipole is minus the formation energy's slope in the strain, with the atoms' chemical potentials fixed. The relaxation volume is that energy's slope in the pressure, where 1 Å³ is 6.24 meV/GPa. It's the crystal's change of volume at a fixed number of sites. An atom's listed neighbours are only its nearest, and may leave out bonds that are over about a tenth longer. Under biaxial strain the crystal is a film on the named plane with a free face, and under uniaxial stress a bar along the named direction with free sides, both by linear elasticity.", "notes": [], "host_crystal": {"space_group": "Fd-3m", "a_b_c_Å": {"HSE06": [5.439, 5.439, 5.439], "DD-r²SCAN": [5.438, 5.438, 5.438], "r²SCAN": [5.444, 5.444, 5.444]}, "volume_per_atom_Å3": {"HSE06": 20.11, "DD-r²SCAN": 20.1, "r²SCAN": 20.17}, "bulk_modulus_GPa": {"HSE06": 98, "DD-r²SCAN": 99, "r²SCAN": 97}, "elastic_constants_in_HSE06_GPa": {"C11": 169, "C12": 63, "C44": 81}, "band_gap_eV": {"HSE06": 1.14, "DD-r²SCAN": 1.13, "r²SCAN": 0.77}, "gap_under_pressure_meV_per_GPa": {"HSE06": -17.8, "DD-r²SCAN": -17.0, "r²SCAN": -17.7, "G₀W₀": -15.4}}, "states": [{"charge": 0, "net_spin_μB": 0, "structure_in_HSE06": {"point_group_within_0.04_Å": "-43m", "in_words": "One Sn has 4 Si at 2.53 Å, and lies on a site of Si, which in the perfect crystal has 4 neighbours at a mean 2.35 Å.", "nearest_atoms_Å": ["Sn 0.00 0.00 0.00", "Si 1.46 1.46 1.46", "Si 1.46 -1.46 -1.46", "Si -1.46 1.46 -1.46", "Si -1.46 -1.46 1.46"]}, "Bader_charges_and_volumes_in_HSE06": "Sn +0.18 e and 25.8 Å³", "elastic_dipole_eV": {"HSE06": [7.1, 7.1, 7.1, 0.0, 0.0, 0.0], "DD-r²SCAN": [7.2, 7.2, 7.2, 0.0, 0.0, 0.0], "r²SCAN": [7.1, 7.1, 7.1, 0.0, 0.0, 0.0]}, "relaxation_volume_Å3": {"HSE06": 11.6, "DD-r²SCAN": 11.6, "r²SCAN": 11.7}, "slopes_of_the_formation_energy": {"meV_per_%_of_biaxial_strain": {"(0 0 1)": {"HSE06": -89, "DD-r²SCAN": -91, "r²SCAN": -90}}, "meV_per_%_of_strain_under_uniaxial_stress": {"[1 1 0]": {"HSE06": -42, "DD-r²SCAN": -42, "r²SCAN": -42}}}}], "agreement_of_the_methods": "Each of the defect's volumes and slopes has 3 methods. Of the 3 that aren't close to zero, they agree on every sign, and their range is a median 1% of the largest size.", "series_in_HSE06": {"hydrostatic_pressure": {"volume_change_%": [-1.5, 0.0, 1.5], "pressure_GPa": [1.52, 0.0, -1.42], "band_gap_eV": [1.109, 1.136, 1.162], "charge_0": {"change_in_formation_energy_meV": [108, 0, -105], "mean_distance_from_Sn_to_its_4_nearest_Si_Å": [2.519, 2.53, 2.541]}}, "biaxial_strain_on_(0 0 1)": {"strain_%": [-2.0, -1.0, 0.0, 1.0, 2.0], "stress_GPa": [-3.92, -1.9, 0.0, 1.8, 3.49], "volume_change_per_unit_strain": 1.26, "band_gap_eV": [0.89, 1.015, 1.136, 0.965, 0.799], "charge_0": {"change_in_formation_energy_meV": [180, 90, 0, -89, -177], "mean_distance_from_Sn_to_its_4_nearest_Si_Å": [2.512, 2.521, 2.53, 2.539, 2.549]}}, "uniaxial_stress_along_[1 1 0]": {"strain_%": [-1.0, 0.0, 1.0], "stress_GPa": [-1.76, 0.0, 1.7], "volume_change_per_unit_strain": 0.59, "band_gap_eV": [1.027, 1.136, 1.048], "charge_0": {"change_in_formation_energy_meV": [42, 0, -42], "mean_distance_from_Sn_to_its_4_nearest_Si_Å": [2.526, 2.53, 2.534]}}}, "run_times": ["HSE06 relaxation and search for lower states of the perfect supercell, in the DFT code (256 atoms): 30 s on one H200.", "HSE06 relaxation and search for lower states, in the DFT code (256 atoms): 40 s on one H100.", "HSE06 relaxations and searches for lower states under strain of the perfect supercell, in the DFT code, 2 runs (256 atoms): 59 to 105 s each on one H100.", "HSE06 relaxations and searches for lower states under strain of the perfect supercell, in the DFT code (256 atoms): 61 s on one H200.", "HSE06 relaxations and searches for lower states under strain, in the DFT code (256 atoms): 224 s on one H200.", "DD-r²SCAN relaxation and search for lower states of the perfect supercell, in the DFT code (256 atoms): 47 s on one H200.", "DD-r²SCAN relaxation and search for lower states, in the DFT code (256 atoms): 58 s on one H200.", "r²SCAN relaxation and search for lower states of the perfect supercell, in the DFT code (256 atoms): 158 s on 16 vCPUs (AMD EPYC).", "r²SCAN relaxation and search for lower states, in the DFT code (256 atoms): 168 s on 16 vCPUs (AMD EPYC)."]}